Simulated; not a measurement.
{"formula": "Ba2Ag2NpS5", "space_group": "C2/m", "property": "magnetic ordering temperature, exchange couplings and magnons", "method": {"name": "r²SCAN linear response, with a classical Monte Carlo", "program": "The DFT code and UppASD 6.0.2", "known_error": "Our tests had too few crystals with such spins to give its error."}, "notes": ["These values belong to the calculated collinear order, which may well not be the real one, and another order would have others.", "The spins are turned slightly, with all the electrons free to relax, and the energy is mapped on E = −Σ J e·e over pairs of unit vectors, so a positive J favours parallel spins.", "The response is on a k-mesh of 108 points, with 112 empty bands and a smearing of 0.05 eV.", "The Curie–Weiss temperature is much rougher than an ordering temperature, and can have the wrong sign where couplings compete.", "With the same couplings, quantum spins S would have mean-field and Curie–Weiss temperatures (S + 1)/S times as large as these classical ones.", "The remaining notes are on the crystal's structure and ground state.", "A partly filled 5f shell has several states in r²SCAN, and a calculation can end in one that is up to 0.1 eV per atom above the lowest, with another gap and another ranking of the magnetic orders.", "The ground state's moments on neptunium are the spins alone, without the orbital moments that spin–orbit coupling brings. The real moments on neptunium, and their order, may be quite different, or they may vanish.", "r²SCAN puts the filled 5f levels of neptunium too high and the empty ones too low, so the real gap may be much wider than r²SCAN's.", "r²SCAN+rVV10 can choose the wrong magnetic order, or give one to a crystal that really has none."], "caution": "Some of these results are doubtful; see the notes after them.", "structure": {"cell": {"a": 13.854, "b": 4.179, "c": 9.883, "beta": 118.88}, "sites": [["Ag", "4i", 0.422, 0, 0.6811], ["Ba", "4i", 0.1672, 0, 0.7224], ["Np", "2a", 0, 0, 0], ["S", "2d", 0, 0.5, 0.5], ["S", "4i", 0.1663, 0, 0.2896], ["S", "4i", 0.3911, 0, 0.0565]], "relaxed_in": "r²SCAN+rVV10", "starting_structure": "a guess, made by putting other elements into another crystal's structure, and relaxing or resizing it with learned potentials"}, "values": {"curie_temperature_K": null}, "ground_state": {"method": "r²SCAN+rVV10", "program": "dft", "energy_above_hull_meV_per_atom": 0, "magnetic_order": "ferromagnetic", "kind_of_order_is_decided_in_this_method": false}, "notes_on_the_results": {"notes": ["Because of the f moments of Np, none of the figures below is given as a value.", "In this calculation it is an insulator. Its spins are Np 3.00 μB, with what they induce around them. Spin–orbit coupling is left out, and the functional describes the f moments of Np badly, so what follows may be far from the truth.", "The chief couplings in meV, each with the first atom's number of such neighbours: Np–Np +1.45 (2 at 4.18 Å), +0.03 (4 at 7.24 Å), −0.14 (2 at 8.36 Å), +0.13 (4 at 9.16 Å), −0.07 (4 at 9.34 Å).", "All of one atom's couplings add up to: Np +2.93 meV. The model fades them out between 7 and 14 Å, and each sum is of the faded ones, though the chief couplings are given whole.", "Cooled in UppASD, the model ends in another collinear order, 0.12 meV per spin below this order. That gain is 7.8% of the cooled state's energy. In that state the Np–Np pairs at 7.24 Å that are parallel in this order have a mean cosine of −1.00, and the Np–Np pairs at 9.34 Å that are parallel in this order have a mean cosine of −1.00.", "In a classical Monte Carlo (UppASD) the cooled state orders at 5.6 K, against 12 K in mean field. That state isn't the collinear order that was calculated. The Curie–Weiss temperature is +11 K for these classical spins.", "In our tests this response put near neighbours' couplings up to about 4 meV too far in favour of the order that it started from. With couplings as weak as these, that can decide whether the order is stable, and raise its temperature and its magnons' energies and speeds.", "The remaining notes are on the crystal's structure and ground state.", "The magnetic order is undecided, since the lowest states are too close to rank with confidence.", "The magnetic order is in doubt, since the runs that ranked the orders may have filled the orbitals differently."]}, "run_times": {"this_property": ["r²SCAN single point (10 atoms, 81 k-points, spin-polarised, light settings): 61 s on 4 vCPUs (AMD EPYC).", "r²SCAN single point with exchange couplings (10 atoms, 108 k-points, spin-polarised): 2.3 min on 16 vCPUs (AMD EPYC).", "UppASD, classical Heisenberg Monte Carlo temperature scan with the model's ground state (1 spin and 24 couplings per cell, supercells of some thousands of spins): 24 s on 16 vCPUs (AMD EPYC).", "Together these used 48 vCPU-minutes."]}}